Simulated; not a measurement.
{"series": "Diffusion of Ru along the Σ11 (113)[1-10] symmetric tilt boundary of metals", "what_changes": "the host", "about": "These values are gathered from the members' own records, and the series may have further members that aren't given here. A pair of members is compared in the methods that have both. The methods disagree on it if two put it in opposite orders, each by more than any stated margin, and it's otherwise too close to tell if one is within that margin. Signs are counted likewise. A percentage is null where the mean size is within the margin. Agreement between methods doesn't show that they're right.", "quantities": [{"quantity": "activation energy in the easiest direction, in eV", "methods_and_checks": [{"for": ["Al (fcc)", "Cu (fcc)", "Mo (bcc)", "Rh (fcc)", "Ir (fcc)"], "about": "r²SCAN forms and saddles in the DFT code, from a learned potential's search, with the other methods as single points on those structures, scaled to their own lattices. They're at 0 K, with one defect in a small periodic cell. Each activation energy counts from the lowest state in its own cell, so a boundary that binds the mover can have a higher one than the crystal and still carry more. H, B, C, N and O were made to travel only as interstitials. This sort missed its lab check, of activation energies in metals. Differences between guests in one metal were off by 0.41 eV, or 148% of their measured size. Differences between metals' self-diffusion were off by 0.50 eV, or 54% of their measured size. Most guests' measurements are of the triple product, which includes segregation, and were compared with the route's top over the guest in the perfect crystal. The median of three of our higher-energy boundaries stood for a polycrystal. Each was taken in its easiest direction, though a real polycrystal needs the harder ones too."}, {"for": ["Co (fcc)"], "about": "Each activation energy counts from the lowest state in its own cell, so a boundary that binds the mover can have a higher one than the crystal and still carry more. H, B, C, N and O were made to travel only as interstitials. This sort missed its lab check, of activation energies in metals. Differences between guests in one metal were off by 0.41 eV, or 148% of their measured size. Differences between metals' self-diffusion were off by 0.50 eV, or 54% of their measured size. Most guests' measurements are of the triple product, which includes segregation, and were compared with the route's top over the guest in the perfect crystal. The median of three of our higher-energy boundaries stood for a polycrystal. Each was taken in its easiest direction, though a real polycrystal needs the harder ones too."}], "members": [{"member": "Al (fcc)", "note": "For Ru as an interstitial, or on a site beside an interstitial Al atom, at the boundary: in this narrow cell it can travel through its periodic image, by a closed row of displaced atoms or by leaving a part of itself behind, which is no lone defect's route. Such forms, and the hops whose proposed paths do so, were set aside. ", "r²SCAN": 1.76, "PBEsol": 1.59, "RPBE": 1.51}, {"member": "Co (fcc)"}, {"member": "Cu (fcc)", "r²SCAN": 1.59, "PBEsol": 1.76, "RPBE": 1.49}, {"member": "Mo (bcc)", "r²SCAN": 1.77, "PBEsol": 1.76, "RPBE": 1.66}, {"member": "Rh (fcc)", "r²SCAN": 2.55, "PBEsol": 2.83, "RPBE": 2.41}, {"member": "Ir (fcc)", "r²SCAN": 2.72, "PBEsol": 3.0, "RPBE": 2.56}]}, {"quantity": "segregation energy of the lowest state, in eV (negative where it's bound)", "methods_and_checks": [{"for": ["Al (fcc)", "Cu (fcc)", "Mo (bcc)", "Rh (fcc)", "Ir (fcc)"], "about": "r²SCAN forms and saddles in the DFT code, from a learned potential's search, with the other methods as single points on those structures, scaled to their own lattices. They're at 0 K, with one defect in a small periodic cell. Each activation energy counts from the lowest state in its own cell, so a boundary that binds the mover can have a higher one than the crystal and still carry more. H, B, C, N and O were made to travel only as interstitials. This sort missed its lab check, of activation energies in metals. Differences between guests in one metal were off by 0.41 eV, or 148% of their measured size. Differences between metals' self-diffusion were off by 0.50 eV, or 54% of their measured size. Most guests' measurements are of the triple product, which includes segregation, and were compared with the route's top over the guest in the perfect crystal. The median of three of our higher-energy boundaries stood for a polycrystal. Each was taken in its easiest direction, though a real polycrystal needs the harder ones too."}, {"for": ["Co (fcc)"], "about": "Each activation energy counts from the lowest state in its own cell, so a boundary that binds the mover can have a higher one than the crystal and still carry more. H, B, C, N and O were made to travel only as interstitials. This sort missed its lab check, of activation energies in metals. Differences between guests in one metal were off by 0.41 eV, or 148% of their measured size. Differences between metals' self-diffusion were off by 0.50 eV, or 54% of their measured size. Most guests' measurements are of the triple product, which includes segregation, and were compared with the route's top over the guest in the perfect crystal. The median of three of our higher-energy boundaries stood for a polycrystal. Each was taken in its easiest direction, though a real polycrystal needs the harder ones too."}], "members": [{"member": "Al (fcc)", "note": "For Ru as an interstitial, or on a site beside an interstitial Al atom, at the boundary: in this narrow cell it can travel through its periodic image, by a closed row of displaced atoms or by leaving a part of itself behind, which is no lone defect's route. Such forms, and the hops whose proposed paths do so, were set aside. ", "r²SCAN": 0.09, "PBEsol": 0.09, "RPBE": 0.08}, {"member": "Co (fcc)"}, {"member": "Cu (fcc)", "r²SCAN": 0.0, "PBEsol": 0.0, "RPBE": 0.04}, {"member": "Mo (bcc)", "r²SCAN": -1.11, "PBEsol": -1.01, "RPBE": -1.0}, {"member": "Rh (fcc)", "note": "For Ru in place of Rh, with one Rh vacancy, in the perfect crystal: the final single point at its highest point in any direction is magnetic, which lowers it by 0.15 eV in r²SCAN, and it wasn't relaxed in that state.", "r²SCAN": -0.01, "PBEsol": -0.01, "RPBE": 0.0}, {"member": "Ir (fcc)", "note": "For Ru in place of Ir, with one Ir vacancy, in the perfect crystal: the final single point at its highest point in any direction is magnetic, which lowers it by 0.11 eV in r²SCAN, and it wasn't relaxed in that state.", "r²SCAN": -0.01, "PBEsol": 0.0, "RPBE": 0.0}]}, {"quantity": "activation energy in the easiest direction less the perfect crystal's, in eV", "methods_and_checks": [{"for": ["Al (fcc)", "Cu (fcc)", "Mo (bcc)", "Rh (fcc)", "Ir (fcc)"], "about": "r²SCAN forms and saddles in the DFT code, from a learned potential's search, with the other methods as single points on those structures, scaled to their own lattices. They're at 0 K, with one defect in a small periodic cell. Each activation energy counts from the lowest state in its own cell, so a boundary that binds the mover can have a higher one than the crystal and still carry more. H, B, C, N and O were made to travel only as interstitials. This sort missed its lab check, of activation energies in metals. Differences between guests in one metal were off by 0.41 eV, or 148% of their measured size. Differences between metals' self-diffusion were off by 0.50 eV, or 54% of their measured size. Most guests' measurements are of the triple product, which includes segregation, and were compared with the route's top over the guest in the perfect crystal. The median of three of our higher-energy boundaries stood for a polycrystal. Each was taken in its easiest direction, though a real polycrystal needs the harder ones too."}, {"for": ["Co (fcc)"], "about": "Each activation energy counts from the lowest state in its own cell, so a boundary that binds the mover can have a higher one than the crystal and still carry more. H, B, C, N and O were made to travel only as interstitials. This sort missed its lab check, of activation energies in metals. Differences between guests in one metal were off by 0.41 eV, or 148% of their measured size. Differences between metals' self-diffusion were off by 0.50 eV, or 54% of their measured size. Most guests' measurements are of the triple product, which includes segregation, and were compared with the route's top over the guest in the perfect crystal. The median of three of our higher-energy boundaries stood for a polycrystal. Each was taken in its easiest direction, though a real polycrystal needs the harder ones too."}], "members": [{"member": "Al (fcc)", "note": "For Ru as an interstitial, or on a site beside an interstitial Al atom, at the boundary: in this narrow cell it can travel through its periodic image, by a closed row of displaced atoms or by leaving a part of itself behind, which is no lone defect's route. Such forms, and the hops whose proposed paths do so, were set aside. ", "r²SCAN": -1.08, "PBEsol": -1.07, "RPBE": -0.88}, {"member": "Co (fcc)"}, {"member": "Cu (fcc)", "r²SCAN": -0.81, "PBEsol": -0.8, "RPBE": -0.71}, {"member": "Mo (bcc)", "r²SCAN": -2.16, "PBEsol": -2.0, "RPBE": -1.83}, {"member": "Rh (fcc)", "note": "For Ru in place of Rh, with one Rh vacancy, in the perfect crystal: the final single point at its highest point in any direction is magnetic, which lowers it by 0.15 eV in r²SCAN, and it wasn't relaxed in that state.", "r²SCAN": -1.36, "PBEsol": -1.6, "RPBE": -1.35}, {"member": "Ir (fcc)", "note": "For Ru in place of Ir, with one Ir vacancy, in the perfect crystal: the final single point at its highest point in any direction is magnetic, which lowers it by 0.11 eV in r²SCAN, and it wasn't relaxed in that state.", "r²SCAN": -1.7, "PBEsol": -1.91, "RPBE": -1.7}]}, {"quantity": "activation energy of that mover's dilute flux in the easiest direction less the perfect crystal's, in eV (with the segregation energy counted)", "methods_and_checks": [{"for": ["Al (fcc)", "Cu (fcc)", "Mo (bcc)", "Rh (fcc)", "Ir (fcc)"], "about": "r²SCAN forms and saddles in the DFT code, from a learned potential's search, with the other methods as single points on those structures, scaled to their own lattices. They're at 0 K, with one defect in a small periodic cell. Each activation energy counts from the lowest state in its own cell, so a boundary that binds the mover can have a higher one than the crystal and still carry more. H, B, C, N and O were made to travel only as interstitials. This sort missed its lab check, of activation energies in metals. Differences between guests in one metal were off by 0.41 eV, or 148% of their measured size. Differences between metals' self-diffusion were off by 0.50 eV, or 54% of their measured size. Most guests' measurements are of the triple product, which includes segregation, and were compared with the route's top over the guest in the perfect crystal. The median of three of our higher-energy boundaries stood for a polycrystal. Each was taken in its easiest direction, though a real polycrystal needs the harder ones too."}, {"for": ["Co (fcc)"], "about": "Each activation energy counts from the lowest state in its own cell, so a boundary that binds the mover can have a higher one than the crystal and still carry more. H, B, C, N and O were made to travel only as interstitials. This sort missed its lab check, of activation energies in metals. Differences between guests in one metal were off by 0.41 eV, or 148% of their measured size. Differences between metals' self-diffusion were off by 0.50 eV, or 54% of their measured size. Most guests' measurements are of the triple product, which includes segregation, and were compared with the route's top over the guest in the perfect crystal. The median of three of our higher-energy boundaries stood for a polycrystal. Each was taken in its easiest direction, though a real polycrystal needs the harder ones too."}], "members": [{"member": "Al (fcc)", "note": "For Ru as an interstitial, or on a site beside an interstitial Al atom, at the boundary: in this narrow cell it can travel through its periodic image, by a closed row of displaced atoms or by leaving a part of itself behind, which is no lone defect's route. Such forms, and the hops whose proposed paths do so, were set aside. ", "r²SCAN": -0.99, "PBEsol": -0.99, "RPBE": -0.8}, {"member": "Co (fcc)"}, {"member": "Cu (fcc)", "r²SCAN": -0.81, "PBEsol": -0.8, "RPBE": -0.68}, {"member": "Mo (bcc)", "r²SCAN": -3.27, "PBEsol": -3.0, "RPBE": -2.83}, {"member": "Rh (fcc)", "note": "For Ru in place of Rh, with one Rh vacancy, in the perfect crystal: the final single point at its highest point in any direction is magnetic, which lowers it by 0.15 eV in r²SCAN, and it wasn't relaxed in that state.", "r²SCAN": -1.37, "PBEsol": -1.61, "RPBE": -1.36}, {"member": "Ir (fcc)", "note": "For Ru in place of Ir, with one Ir vacancy, in the perfect crystal: the final single point at its highest point in any direction is magnetic, which lowers it by 0.11 eV in r²SCAN, and it wasn't relaxed in that state.", "r²SCAN": -1.7, "PBEsol": -1.91, "RPBE": -1.7}]}]}